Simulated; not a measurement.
{"material": "I4/mmm Bi₂O₂Te(112) on P2₁2₁2₁ BaSiO₃(001)", "family": "junctions of semiconductors and insulators", "design": {"substrate": "BaSiO3", "film": "Bi2O2Te", "fit": 1}, "method": "One abrupt interface between two stoichiometric slabs in vacuum, at 0 K, with the film strained to the substrate. Indices are on the axes of each space group's standard setting. Each crystal was relaxed beforehand in r²SCAN+rVV10 in VASP. The learned potential PET-MAD ranked its faces and endings, and with D3 chose the arrangement, and but for magnetic metals and some other magnets set the film's thinning and inner displacements and each slab's far face, which DFT holds as they are. r²SCAN+rVV10 in our DFT code (PAW, 480 eV, dipole correction) relaxed up to 6 Å on each side of the interface, and the same atoms of each slab alone, for up to three pairs of endings. The values are those of the pair with the highest work of separation less the cost of its two cuts, which is the potential's less what the bare slabs gain in DFT. Band edges are those of the unstrained bulk crystals in HSE06, plus any spin–orbit shift, lined up by the atoms' potentials in each slab's middle, and followed to the interface along any field there. The spin–orbit shifts of Bi₂O₂Te are HSE06's own, on that build. They're how far the whole zone's edges move, against the mean potential, when the coupling is turned on. The spin–orbit shifts of BaSiO₃ are from r²SCAN in VASP. A bare slab's levels follow its field only until a band edge reaches the Fermi level, but the dipole follows it all the way, as the joined cell's levels do.", "check_against_measurements": {"summary": "The valence offsets were compared with published measurements on 103 pairs, whatever face was measured, and the conduction offsets on 40, many of them derived from measured gaps. They were 0.91 and 0.93 eV off (root mean square). Half of the valence offsets were within 0.38 eV, but 19 missed by over 1 eV, and the worst by 3.9 eV. Sorted afterwards, those with a face that is said to be made neutral by a partly filled plane, or with a warning of a field, did no better than predicting no change, and those with a gap of over 6 eV were about 1.2 eV off. The work and the dipole are unchecked. About a fifth of the library was added after this comparison: most of its magnets, ordered alloys and semimetals, every crystal of over 24 atoms, and those with Pr, Nd or a noble gas.", "properties": {"valence offset": {"bar": "missed, with a mean error in a change of 0.92 eV, against a bar of 0.35 and 1.76 for predicting no change", "least_change_taken_as_resolved": "0.95 eV"}, "conduction offset": {"bar": "missed, with a mean error in a change of 0.70 eV, against a bar of 0.35 and 1.42 for predicting no change", "least_change_taken_as_resolved": "0.95 eV"}}}, "known_limit": "Our DFT code often warns that a k-mesh, which is shifted off Γ, lacks the crystal's symmetry. For 107 bulk crystals with that warning, the HSE06 gaps were within 0.1 eV of VASP's. Its effect on the slabs is untested.", "warnings": ["Nothing tests how far the two crystals would react in time, or whether this interface could be grown. Other faces, endings or oxygen contents can give very different values."], "caution": "Some of these results are doubtful; see the notes after them.", "substrate": {"formula": "BaSiO3", "space_group": "P2_12_12_1", "lattice_lengths_A": [4.569, 5.577, 12.419], "face": "(001)", "cells_in_the_ending": 1, "outer_planes_before_relaxing": "O, Ba at 0.3 Å, SiO at 1.0 Å, O at 1.5 Å", "on_the_relaxed_bare_face": "each element's outermost atom lies at a depth of 0.0 Å for O, 0.3 Å for Ba and 1.1 Å for Si", "hse06_gap_eV": 6.46, "r2scan_rvv10_gap_without_spin_orbit_coupling_eV": 5.34, "spin_orbit_coupling_included": true, "bare_ionisation_energy_eV": 6.36, "bare_electron_affinity_eV": -0.09}, "film": {"formula": "Bi2O2Te", "space_group": "I4/mmm", "lattice_lengths_A": [3.98, 3.98, 12.696], "face": "(112)", "cells_in_the_ending": 1, "outer_planes_before_relaxing": "Bi, O₂Te at 0.8 Å, Bi at 1.6 Å, Bi at 2.6 Å", "on_the_relaxed_bare_face": "each element's outermost atom lies at a depth of 0.0 Å for Bi, 0.3 Å for Te and 0.5 Å for O", "note": "The lattice lengths are the unstrained crystal's, and the bare levels the strained film's.", "hse06_gap_eV": 0.1, "r2scan_rvv10_gap_without_spin_orbit_coupling_eV": 0.18, "spin_orbit_coupling_included": true, "bare_ionisation_energy_eV": null, "bare_electron_affinity_eV": null}, "fit": "2 cells of Bi₂O₂Te(112) on 3 of BaSiO₃(001), with [1-10] along [010], in 76.4 Å² and 180 atoms; the film is strained by −0.9% and −1.3% in the plane and +1.1% along its normal", "values": {"valence_offset_eV": 3.26, "conduction_offset_eV": -3.1, "work_of_separation_J_per_m2": 0.72, "shortest_distance_across_A": 2.35, "interface_dipole_eV": 1.59, "alignment": "straddling (type I), with the lower conduction edge in Bi₂O₂Te and the higher valence edge in Bi₂O₂Te"}, "standard_errors": {}, "definitions": {"valence_offset_eV": "The film's valence edge less the substrate's.", "conduction_offset_eV": "The film's conduction edge less the substrate's.", "work_of_separation_J_per_m2": "The energy to part the interface into two relaxed slabs, with the film still strained.", "shortest_distance_across_A": "The shortest distance between an atom of the substrate and one of the film.", "interface_dipole_eV": "How far joining raises the film's levels against the substrate's, from where a common vacuum level puts them."}, "search": ["the learned potential PET-MAD, with D3's dispersion, relaxed 32 placings, and has a work of separation of 0.80 J/m² for this one", "BaSiO₃ ends, before relaxing and in one cell of its face, in O, Ba at 0.3 Å, SiO at 1.0 Å, O at 1.5 Å", "Bi₂O₂Te ends, before relaxing and in one cell of its face, in Bi, O₂Te at 0.8 Å, Bi at 1.6 Å, Bi at 2.6 Å"], "other_endings": [], "bonding": "shortest distance across 2.35 Å (Bi–O, the film's atom first); contacts within 1.17 times their covalent radii and 0.7 Å of both atoms' shortest: Bi–O 3.9 per nm² at 2.35–2.50 Å, O–Ba 3.9 per nm² at 2.81–3.09 Å, Te–Ba 2.6 per nm² at 3.27–3.40 Å", "structure": {"cell_A": [[0.0, 5.577, 0.0], [-13.708, 0.0, 0.0], [0.0, 0.0, 53.76]], "symbols": "O Ba O Si O O Si O Ba O O Ba O Si O O Si O Ba O O Ba O Si O O Si O Ba O O Ba O Si O O Si O Ba O O Ba O Si O O Si O Ba O O Ba O Si O O Si O Ba O O Ba O Si O O Si O Ba O O Ba O Si O O Si O Ba O O Ba O Si O O Si O Ba O Bi O O Te Bi Bi O O Te Bi Bi O O Te Bi Bi O O Te Bi Bi O O Te Bi Bi O O Te Bi Bi O O Te Bi Bi O O Te Bi Bi O O Te Bi Bi O O Te Bi Bi O O Te Bi Bi O O Te Bi Bi O O Te Bi Bi O O Te Bi Bi O O Te Bi Bi O O Te Bi Bi O O Te Bi Bi O O Te Bi", "substrate_atoms": 90, "positions_from_the_learned_potential_A": [[-5.67, 2.27, 6.86], [-7.88, 3.79, 7.15], [-5.67, 5.15, 7.65], [-5.37, 1.13, 7.91], [-8.3, 1.17, 8.3], [-6.01, 1.52, 9.42], [-7.64, 1.66, 9.74], [-7.93, 3.23, 9.93], [-5.59, 4.53, 10.6], [-7.98, 0.66, 10.95], [-5.73, 3.43, 12.98], [-8.08, 1.76, 13.31], [-5.74, 0.45, 13.89], [-6.04, 4.47, 14.16], [-7.66, 4.36, 14.52], [-5.38, 4.01, 15.61], [-8.33, 3.89, 15.98], [-8.03, 2.34, 16.25], [-5.8, 1.03, 16.83], [-8.01, 4.94, 17.16], [-5.71, 2.05, 19.25], [-7.89, 3.74, 19.53], [-5.65, 5.02, 20.1], [-5.37, 0.99, 20.39], [-8.31, 1.12, 20.77], [-6.0, 1.39, 21.88], [-7.62, 1.62, 22.2], [-7.86, 3.19, 22.34], [-5.5, 4.42, 23.23], [-8.03, 0.63, 23.39], [-1.1, 2.27, 6.86], [-3.31, 3.79, 7.15], [-1.1, 5.15, 7.65], [-0.8, 1.13, 7.91], [-3.73, 1.17, 8.3], [-1.44, 1.52, 9.42], [-3.07, 1.66, 9.74], [-3.36, 3.23, 9.93], [-1.02, 4.53, 10.6], [-3.41, 0.66, 10.95], [-1.16, 3.43, 12.98], [-3.52, 1.76, 13.31], [-1.17, 0.45, 13.89], [-1.47, 4.47, 14.16], [-3.09, 4.36, 14.52], [-0.81, 4.01, 15.61], [-3.76, 3.89, 15.98], [-3.46, 2.34, 16.25], [-1.23, 1.03, 16.83], [-3.44, 4.94, 17.16], [-0.91, 2.14, 19.22], [-3.37, 3.75, 19.44], [-1.14, 5.11, 20.0], [-0.73, 1.04, 20.35], [-3.73, 1.12, 20.69], [-1.45, 1.54, 21.78], [-3.07, 1.66, 22.1], [-3.36, 3.22, 22.29], [-0.96, 4.41, 22.68], [-3.38, 0.64, 23.31], [-10.24, 2.27, 6.86], [-12.45, 3.79, 7.15], [-10.24, 5.15, 7.65], [-9.94, 1.13, 7.91], [-12.87, 1.17, 8.3], [-10.58, 1.52, 9.42], [-12.21, 1.66, 9.74], [-12.5, 3.23, 9.93], [-10.16, 4.53, 10.6], [-12.55, 0.66, 10.95], [-10.3, 3.43, 12.98], [-12.65, 1.76, 13.31], [-10.31, 0.45, 13.89], [-10.61, 4.47, 14.16], [-12.23, 4.36, 14.52], [-9.95, 4.01, 15.61], [-12.89, 3.89, 15.98], [-12.59, 2.34, 16.25], [-10.37, 1.03, 16.83], [-12.58, 4.94, 17.16], [-10.35, 1.93, 19.33], [-12.38, 3.74, 19.46], [-10.2, 4.94, 20.3], [-9.94, 0.93, 20.5], [-12.88, 0.92, 20.92], [-10.59, 1.36, 22.0], [-12.21, 1.59, 22.29], [-12.46, 3.17, 22.27], [-10.15, 4.23, 23.2], [-12.64, 0.76, 23.6], [-8.07, 1.08, 46.9], [-13.23, 2.4, 46.46], [-13.23, 5.32, 46.46], [-9.71, 3.86, 46.67], [-11.61, 1.07, 45.75], [-0.07, 3.86, 44.92], [-12.02, 5.28, 43.98], [-12.03, 2.44, 43.97], [-8.61, 1.07, 44.0], [-10.4, 3.85, 43.22], [-12.6, 1.09, 42.2], [-10.91, 2.45, 41.4], [-10.91, 5.23, 41.4], [-0.62, 3.84, 41.41], [-9.24, 1.03, 40.59], [-11.48, 3.88, 39.6], [-9.79, 5.24, 38.8], [-9.79, 2.44, 38.8], [-13.21, 1.06, 38.81], [-8.12, 3.82, 37.99], [-10.35, 1.09, 37.0], [-8.66, 2.45, 36.2], [-8.66, 5.23, 36.2], [-12.08, 3.84, 36.21], [-0.14, 1.03, 35.39], [-9.22, 3.88, 34.4], [-0.68, 5.24, 33.6], [-0.68, 2.44, 33.6], [-10.96, 1.06, 33.61], [-12.72, 3.82, 32.79], [-8.1, 1.09, 31.8], [-13.26, 2.45, 31.0], [-13.26, 5.23, 31.0], [-9.83, 3.84, 31.01], [-11.66, 1.06, 30.04], [-0.07, 3.86, 29.15], [-12.17, 5.23, 28.33], [-12.17, 2.46, 28.33], [-8.71, 1.05, 28.52], [-10.59, 3.86, 27.52], [-12.51, 1.06, 25.93], [-10.84, 2.46, 25.64], [-10.8, 5.3, 25.72], [-7.52, 3.85, 25.9], [-9.02, 1.15, 25.57], [-1.22, 1.08, 46.9], [-6.38, 2.4, 46.46], [-6.38, 5.32, 46.46], [-2.85, 3.86, 46.67], [-4.76, 1.07, 45.75], [-6.92, 3.86, 44.92], [-5.17, 5.28, 43.98], [-5.17, 2.44, 43.97], [-1.76, 1.07, 44.0], [-3.55, 3.85, 43.22], [-5.75, 1.09, 42.2], [-4.06, 2.45, 41.4], [-4.06, 5.23, 41.4], [-7.48, 3.84, 41.41], [-2.39, 1.03, 40.59], [-4.62, 3.88, 39.6], [-2.93, 5.24, 38.8], [-2.93, 2.44, 38.8], [-6.35, 1.06, 38.81], [-1.26, 3.82, 37.99], [-3.5, 1.09, 37.0], [-1.81, 2.45, 36.2], [-1.81, 5.23, 36.2], [-5.23, 3.84, 36.21], [-6.99, 1.03, 35.39], [-2.37, 3.88, 34.4], [-7.54, 5.24, 33.6], [-7.54, 2.44, 33.6], [-4.1, 1.06, 33.61], [-5.87, 3.82, 32.79], [-1.24, 1.09, 31.8], [-6.41, 2.45, 31.0], [-6.41, 5.23, 31.0], [-2.98, 3.84, 31.01], [-4.68, 1.05, 30.25], [-6.99, 3.86, 29.26], [-5.28, 5.26, 28.46], [-5.27, 2.45, 28.46], [-1.86, 1.05, 28.45], [-3.61, 3.86, 27.58], [-5.75, 1.09, 26.77], [-4.16, 2.42, 25.9], [-4.18, 5.27, 25.9], [-0.68, 3.82, 25.88], [-2.55, 1.06, 25.43]], "relaxed_positions_A": [[-5.67, 2.27, 6.86], [-7.88, 3.79, 7.15], [-5.67, 5.15, 7.65], [-5.37, 1.13, 7.91], [-8.3, 1.17, 8.3], [-6.01, 1.52, 9.42], [-7.64, 1.66, 9.74], [-7.93, 3.23, 9.93], [-5.59, 4.53, 10.6], [-7.98, 0.66, 10.95], [-5.73, 3.43, 12.98], [-8.08, 1.76, 13.31], [-5.74, 0.45, 13.89], [-6.04, 4.47, 14.16], [-7.66, 4.36, 14.52], [-5.38, 4.01, 15.61], [-8.33, 3.89, 15.98], [-8.03, 2.34, 16.25], [-5.8, 1.03, 16.83], [-8.01, 4.94, 17.16], [-5.7, 2.08, 19.22], [-7.89, 3.75, 19.56], [-5.65, 5.04, 20.01], [-5.37, 0.99, 20.35], [-8.31, 1.12, 20.75], [-5.99, 1.38, 21.84], [-7.61, 1.6, 22.18], [-7.86, 3.18, 22.33], [-5.49, 4.43, 23.26], [-7.99, 0.59, 23.36], [-1.1, 2.27, 6.86], [-3.31, 3.79, 7.15], [-1.1, 5.15, 7.65], [-0.8, 1.13, 7.91], [-3.73, 1.17, 8.3], [-1.44, 1.52, 9.42], [-3.07, 1.66, 9.74], [-3.36, 3.23, 9.93], [-1.02, 4.53, 10.6], [-3.41, 0.66, 10.95], [-1.16, 3.43, 12.98], [-3.52, 1.76, 13.31], [-1.17, 0.45, 13.89], [-1.47, 4.47, 14.16], [-3.09, 4.36, 14.52], [-0.81, 4.01, 15.61], [-3.76, 3.89, 15.98], [-3.46, 2.34, 16.25], [-1.23, 1.03, 16.83], [-3.44, 4.94, 17.16], [-0.91, 2.15, 19.2], [-3.37, 3.76, 19.46], [-1.14, 5.11, 19.96], [-0.73, 1.04, 20.33], [-3.73, 1.12, 20.66], [-1.45, 1.53, 21.76], [-3.07, 1.66, 22.08], [-3.36, 3.22, 22.27], [-0.96, 4.42, 22.69], [-3.38, 0.63, 23.28], [-10.24, 2.27, 6.86], [-12.45, 3.79, 7.15], [-10.24, 5.15, 7.65], [-9.94, 1.13, 7.91], [-12.87, 1.17, 8.3], [-10.58, 1.52, 9.42], [-12.21, 1.66, 9.74], [-12.5, 3.23, 9.93], [-10.16, 4.53, 10.6], [-12.55, 0.66, 10.95], [-10.3, 3.43, 12.98], [-12.65, 1.76, 13.31], [-10.31, 0.45, 13.89], [-10.61, 4.47, 14.16], [-12.23, 4.36, 14.52], [-9.95, 4.01, 15.61], [-12.89, 3.89, 15.98], [-12.59, 2.34, 16.25], [-10.37, 1.03, 16.83], [-12.58, 4.94, 17.16], [-10.35, 1.94, 19.31], [-12.38, 3.75, 19.48], [-10.2, 4.95, 20.26], [-9.94, 0.94, 20.48], [-12.88, 0.92, 20.91], [-10.59, 1.35, 21.98], [-12.21, 1.59, 22.29], [-12.46, 3.17, 22.26], [-10.16, 4.24, 23.22], [-12.64, 0.75, 23.6], [-8.08, 1.08, 46.9], [-13.23, 2.41, 46.46], [-13.24, 5.33, 46.46], [-9.71, 3.87, 46.66], [-11.61, 1.08, 45.75], [-0.07, 3.87, 44.92], [-12.02, 5.28, 43.98], [-12.03, 2.45, 43.97], [-8.62, 1.08, 44.0], [-10.4, 3.86, 43.22], [-12.6, 1.1, 42.2], [-10.92, 2.46, 41.4], [-10.92, 5.24, 41.4], [-0.63, 3.85, 41.41], [-9.25, 1.04, 40.59], [-11.48, 3.89, 39.6], [-9.79, 5.25, 38.8], [-9.79, 2.45, 38.8], [-13.21, 1.06, 38.81], [-8.12, 3.83, 37.99], [-10.35, 1.1, 37.0], [-8.66, 2.46, 36.2], [-8.66, 5.24, 36.2], [-12.08, 3.85, 36.21], [-0.14, 1.04, 35.39], [-9.23, 3.89, 34.4], [-0.68, 5.25, 33.6], [-0.68, 2.45, 33.6], [-10.96, 1.06, 33.61], [-12.72, 3.83, 32.79], [-8.1, 1.1, 31.8], [-13.27, 2.46, 31.0], [-13.27, 5.24, 31.0], [-9.83, 3.85, 31.01], [-11.66, 1.06, 30.06], [-0.09, 3.86, 29.14], [-12.16, 5.24, 28.33], [-12.16, 2.46, 28.32], [-8.72, 1.06, 28.52], [-10.58, 3.87, 27.54], [-12.49, 1.06, 26.0], [-10.85, 2.47, 25.66], [-10.8, 5.3, 25.75], [-7.53, 3.85, 25.92], [-9.02, 1.16, 25.57], [-1.22, 1.08, 46.9], [-6.38, 2.41, 46.46], [-6.38, 5.33, 46.46], [-2.86, 3.87, 46.66], [-4.76, 1.08, 45.75], [-6.93, 3.87, 44.92], [-5.17, 5.28, 43.98], [-5.17, 2.45, 43.97], [-1.76, 1.08, 44.0], [-3.55, 3.86, 43.22], [-5.75, 1.1, 42.2], [-4.06, 2.46, 41.4], [-4.06, 5.24, 41.4], [-7.48, 3.85, 41.41], [-2.39, 1.04, 40.59], [-4.62, 3.89, 39.6], [-2.94, 5.25, 38.8], [-2.94, 2.45, 38.8], [-6.36, 1.06, 38.81], [-1.27, 3.83, 37.99], [-3.5, 1.1, 37.0], [-1.81, 2.46, 36.2], [-1.81, 5.24, 36.2], [-5.23, 3.85, 36.21], [-7.0, 1.04, 35.39], [-2.37, 3.89, 34.4], [-7.54, 5.25, 33.6], [-7.54, 2.45, 33.6], [-4.1, 1.06, 33.61], [-5.87, 3.83, 32.79], [-1.25, 1.1, 31.8], [-6.41, 2.46, 31.0], [-6.41, 5.24, 31.0], [-2.98, 3.85, 31.01], [-4.7, 1.05, 30.27], [-7.0, 3.87, 29.25], [-5.28, 5.27, 28.45], [-5.27, 2.44, 28.46], [-1.87, 1.05, 28.43], [-3.62, 3.87, 27.58], [-5.75, 1.1, 26.76], [-4.16, 2.42, 25.9], [-4.18, 5.29, 25.9], [-0.7, 3.83, 25.89], [-2.54, 1.07, 25.43]], "largest_force_eV_per_A": 0.077}, "notes_on_the_results": {"warnings": ["The slab of Bi₂O₂Te carries a field, by which its levels are put 0.15 eV lower at the interface than in its middle. The values are less sure for that.", "Spin–orbit coupling may close or invert Bi₂O₂Te's gap, so its edges may be out by a few tenths of an eV.", "The comparison with measurements had no search of the whole zone, and took every spin–orbit shift from r²SCAN, so it doesn't test how the edges of Bi₂O₂Te are found here."], "why_null": "Values of bare_ionisation_energy_eV and bare_electron_affinity_eV that aren't known to be sound are left out."}, "run_times": ["structure search with the learned potential PET-MAD and D3 (180 atoms): 386 s on 16 vCPUs (Intel Xeon).", "r²SCAN+rVV10 potentials and edges of a bulk crystal in our DFT code, 2 runs (5 to 20 atoms): 5 to 14 s each on 16 vCPUs (AMD EPYC, Intel Xeon).", "HSE06 band edges of a bulk crystal in our DFT code, 2 runs (5 to 20 atoms): 6 to 12 s each on 16 vCPUs (AMD EPYC).", "r²SCAN+rVV10 relaxation of a slab in our DFT code, 3 runs (90 to 180 atoms): 144 to 1,211 s each on 16 vCPUs (Intel Xeon).", "r²SCAN+rVV10 single point of a slab in our DFT code, 3 runs (90 to 180 atoms): 66 to 222 s each on 16 vCPUs (AMD EPYC, Intel Xeon).", "HSE06 band edges of BaSiO₃, at listed points and over the zone, in our DFT code (20 atoms): 25 s on 16 vCPUs (Intel Xeon).", "HSE06 band edges of Bi₂O₂Te, at listed points and over the zone, in our DFT code (5 atoms): 12 s on 16 vCPUs (AMD EPYC).", "HSE06 band edges of Bi₂O₂Te over the zone, without and with spin–orbit coupling, each started from r²SCAN, in our DFT code (5 atoms): 234 s on 16 vCPUs (Intel Xeon)."]}